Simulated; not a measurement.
{"reaction": "GeClF3 + HF → GeF4 + HCl", "what": "Protolysis in the gas: the F of HF takes the place of Cl on Ge, and that leaves with its H.", "about": "One reaction of two uncharged molecules in the gas. The first is a precursor for atomic layer or chemical vapour deposition, a fragment of one or the product of its earlier exchanges, and the other a co-reactant, etchant, by-product or radical that it may meet. Such reactions run where doses overlap, and are only analogues of those on a surface. The reaction was listed by rule, so the same pair may react faster in another way, and its molecules may never have been made. Each is taken as a monomer, though some, such as BH3 and many of Al's, dimerise. Formulas show which atoms are joined, and no multiple bonds.", "method": {"program": "PySCF 2.15.1, in Gaussian basis sets with density fitting. Elements beyond Kr have scalar-relativistic core potentials, and lighter ones no relativity.", "search": "The learned potential OrbMol-v2 searched each molecule's shapes, conformers and spins. It sought the path from random guesses with the bonds half made, and by drawing the free molecules together, and followed each saddle down on both sides. Isomers of one complex are taken to interconvert freely.", "structures": "The lowest few forms of each molecule and the lowest path's saddles were relaxed in ωB97X-D3(BJ), in def2-TZVP with def2-SVP on C and H. So were that path's intermediates, and the reactants' complex and the deepest one where the potential binds them by over 34 kJ/mol, in one whole spin. That functional also gave the harmonic vibrations (by finite differences), the dipoles, the Mayer bond orders and the Hirshfeld charges, whose free atoms are spherical, spin-restricted Hartree–Fock ones.", "energies": "Single points on those structures in def2-TZVPD, with no counterpoise correction. ωB97M-V is the main method, and each molecule has the spin that is lowest in it. Open shells are unrestricted, and so is a singlet saddle, pair's complex or molecule with a partly filled d shell, where ωB97X-D3(BJ) finds that lower. Those states were tested for stability only in that functional, from which the others start. The d⁰ molecules of Cr, Ru and Os were tested too, unless a doubt says otherwise, but are taken as open shells only where all four functionals prefer that by 8 kJ/mol or more, since exact exchange favours it. Other singlet molecules are restricted and untested. r²SCAN has no exact exchange, and usually puts barriers too low. Spin–orbit coupling is left out, but for the levels of free O, OH and halogen atoms, which are from separate first-order PBE0 runs in our DFT code.", "CCSD(T)": "On restricted Hartree–Fock orbitals with a frozen core, in def2-TZVPP, plus MP2's change on going to def2-QZVPP. It isn't extrapolated to a complete basis. Transition metals' outer s and p shells, and the d shells of Ga to Br and In to I, are correlated in these valence bases with no counterpoise correction, which overbinds their saddles and complexes (by up to 26 kJ/mol, or 39%, in a few tests in MP2).", "thermal_terms": "Ideal gases at 1 bar, of rigid rotors with unscaled harmonic vibrations, each in one conformer. The entropy of modes under about 100 cm⁻¹ is damped by Grimme's formula. All the methods share these terms.", "rates": "Transition-state theory from the free reactants over each saddle, with Eckart's tunnelling. That is in series with their meeting, as hard spheres 5 Å across, and with the products' parting, by detailed balance with such a meeting (or for a single product, with its falling apart at kT/h). They're forward rates, in the limit of high pressure, with any complex in a steady state. An error of 10 kJ/mol changes one eightfold at 300 °C. The shared entropies' error can be tenfold too, and isn't in the spread."}, "known_errors": ["Against measurements on small molecules, ωB97M-V missed three of our five marks. Its reaction enthalpies are off by 7 kJ/mol on average (8%) in 27 cases with no transition metal, which passed, and by 20 (24%) in 14 with one, which missed. Its 16 rates of abstraction are off threefold on average, which passed. Its 12 other rates are off twentyfold, and their changes between like cases by 106%, which missed. The worst are its only two of transition metals: Ti(NMe2)4 with NH3 is ten million times too slow, for no known reason, and Fe(CO)4 with H2, which changes spin, 20,000 times too fast. Its 20 activation energies are off by 7 kJ/mol (42%), which missed. In that order CCSD(T), which lacks that Ti case, is off by 6%, 16%, elevenfold, eightfold and 21%. Four more cases have no calculated rate. Nearly all the rates are of silanes and germanes, and none is of Mo, W, Ru, Rh or Ir, nor of an exchange between centres, a silylation, an addition to an oxo or a transfer of O.", "In 47 random cases with a rate, most of them small, a separate search from other random starts gave one over ten times higher in 1 (2%), by 300,000 times, and over ten times lower in 2.", "DFT refines only the potential's lowest saddle for a stage, unless that fails. "], "molecules": {"GeClF3": {"spin": "singlet", "reacting_bonds": ["Ge–Cl 2.08 Å, order 1.17"], "charges_e": ["Ge +0.67"], "dipole_D": 1.2, "symmetry_number": 3}, "HF": {"spin": "singlet", "reacting_bonds": ["H–F 0.93 Å, order 0.97"], "dipole_D": 1.9, "symmetry_number": 1}, "GeF4": {"spin": "singlet", "reacting_bonds": ["Ge–F 1.70 Å, order 1.07"], "charges_e": ["Ge +0.77"], "dipole_D": 0.0, "symmetry_number": 12}, "HCl": {"spin": "singlet", "reacting_bonds": ["H–Cl 1.28 Å, order 0.99"], "dipole_D": 1.26, "symmetry_number": 1}}, "reaction_enthalpy_at_298_K_kJ_mol": {"ωB97M-V": 7.3, "PW6B95-D3(BJ)": 8.8, "PBE0-D3(BJ)": 12.1, "r²SCAN-D4": 5.0, "CCSD(T)": 5.8, "range": "7.1 kJ/mol, of values near zero", "signs": "agree"}, "of_which_zero_point_kJ_mol": -3.9, "reaction_entropy_at_298_K_J_mol_K": -9.6, "ωB97M-V_reaction_free_energy_at_1_bar_kJ_mol": {"100 °C": 10.9, "200 °C": 11.9, "300 °C": 13.0, "400 °C": 14.0}, "paths": [{"whole_spin": "singlet", "tries": 192, "path": "The lowest found. A lower one may exist.", "stages": [{"saddle_between": "the reactants' complex and the products' complex, by descents in DFT", "imaginary_mode_cm-1": "587i", "enthalpy_over_the_free_reactants_at_298_K_kJ_mol": {"ωB97M-V": 88.6, "PW6B95-D3(BJ)": 90.4, "PBE0-D3(BJ)": 84.5, "r²SCAN-D4": 68.4, "CCSD(T)": 102.6, "range": "34.2 kJ/mol, 39% of their mean size", "signs": "agree"}, "of_which_zero_point_kJ_mol": -2.4, "entropy_at_298_K_J_mol_K": -139.1, "parting": ["Ge–Cl 2.38 Å, order 0.65", "H–F 1.15 Å, order 0.46"], "forming": ["Ge–F 1.91 Å, order 0.58", "H–Cl 1.56 Å, order 0.49"], "charge_on_the_first_reactants_atoms_e": -0.05, "structure_Å": "F 0.00 0.00 0.00; Ge -1.59 -0.05 0.61; F -2.89 -0.33 -0.46; F -1.83 1.61 0.95; Cl -1.38 -2.39 0.99; F -1.85 -0.38 2.47; H -1.69 -1.50 2.24"}]}], "rates": {"°C": [100, 200, 300, 400], "log10_rate_constant_cm3_per_molecule_and_s": {"ωB97M-V": [-26.0, -23.3, -21.5, -20.2], "PW6B95-D3(BJ)": [-26.3, -23.5, -21.7, -20.4], "PBE0-D3(BJ)": [-25.5, -22.9, -21.1, -19.9], "r²SCAN-D4": [-23.2, -21.1, -19.7, -18.7], "CCSD(T)": [-28.0, -24.9, -22.8, -21.3], "range": [4.8, 3.8, 3.1, 2.6]}, "ωB97M-V_log10_chance_per_collision": [-16.7, -14.1, -12.3, -11.1], "ωB97M-V_limited_at_300_°C_by": "a saddle", "ωB97M-V_tunnelling_factor_at_the_highest_saddle": [1.3, 1.2, 1.1, 1.1]}, "run_times": ["search over shapes, conformers and spins, with the learned potential OrbMol-v2, 4 runs (2 to 5 atoms): 10 to 15 s each on 4 vCPUs (AMD EPYC, Intel Xeon).", "ωB97X-D3(BJ) relaxations and vibrations, and single points in four functionals, in PySCF, 2 runs (5 atoms): 150 to 202 s each on 8 vCPUs (AMD EPYC, Intel Xeon).", "ωB97X-D3(BJ) relaxations and vibrations, and single points in four functionals, in PySCF, 2 runs (2 atoms): 8 to 10 s each on 4 vCPUs (AMD EPYC).", "search for a reaction's path, with the learned potential OrbMol-v2, 2 runs (7 atoms): 142 to 214 s each on 16 vCPUs (AMD EPYC).", "ωB97X-D3(BJ) saddle search and vibrations, and single points in four functionals, in PySCF (7 atoms): 1,176 s on 8 vCPUs (AMD EPYC).", "CCSD(T) in a triple-zeta basis, and MP2 in that and a quadruple-zeta one, in PySCF, 3 runs (5 to 7 atoms): 153 to 946 s each on 8 vCPUs (AMD EPYC).", "CCSD(T) in a triple-zeta basis, and MP2 in that and a quadruple-zeta one, in PySCF, 2 runs (2 atoms): 4 s each on 4 vCPUs (AMD EPYC)."]}